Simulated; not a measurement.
{"reaction": "MoO2(acac)2 + BCl3 → MoO(BCl2O)(acac)2Cl", "what": "Addition in the gas: the B–Cl bond of BCl3 adds across Mo=O, with Cl going to Mo.", "abbreviations": {"acac": "acetylacetonate, C5H7O2"}, "about": "One reaction of two uncharged molecules in the gas. The first is a precursor for atomic layer or chemical vapour deposition, a fragment of one or the product of its earlier exchanges, and the other a co-reactant, etchant, by-product or radical that it may meet. Such reactions run where doses overlap, and are only analogues of those on a surface. The reaction was listed by rule, so the same pair may react faster in another way, and its molecules may never have been made. Each is taken as a monomer, though some, such as BH3 and many of Al's, dimerise. Formulas show which atoms are joined, and no multiple bonds.", "method": {"program": "PySCF 2.15.1, in Gaussian basis sets with density fitting. Elements beyond Kr have scalar-relativistic core potentials, and lighter ones no relativity.", "search": "The learned potential OrbMol-v2 searched each molecule's shapes, conformers and spins. It sought the path from random guesses with the bonds half made, and by drawing the free molecules together, and followed each saddle down on both sides. Isomers of one complex are taken to interconvert freely.", "structures": "The lowest few forms of each molecule and the lowest path's saddles were relaxed in ωB97X-D3(BJ), in def2-TZVP with def2-SVP on C and H. So were that path's intermediates, and the reactants' complex and the deepest one where the potential binds them by over 34 kJ/mol, in one whole spin. That functional also gave the harmonic vibrations (by finite differences), the dipoles, the Mayer bond orders and the Hirshfeld charges, whose free atoms are spherical, spin-restricted Hartree–Fock ones. A structure that is marked as repeated is ωB97X-V's instead, as are its vibrations.", "energies": "Single points on those structures in def2-TZVPD, with no counterpoise correction. ωB97M-V is the main method, and each molecule has the spin that is lowest in it. Open shells are unrestricted, and so is a singlet saddle, pair's complex or molecule with a partly filled d shell, where ωB97X-D3(BJ) finds that lower. Those states were tested for stability only in that functional, from which the others start. The d⁰ molecules of Cr, Ru and Os were tested too, unless a doubt says otherwise, but are taken as open shells only where all four functionals prefer that by 8 kJ/mol or more, since exact exchange favours it. Other singlet molecules are restricted and untested. r²SCAN has no exact exchange, and usually puts barriers too low. Spin–orbit coupling is left out, but for the levels of free O, OH and halogen atoms, which are from separate first-order PBE0 runs in our DFT code.", "thermal_terms": "Ideal gases at 1 bar, of rigid rotors with unscaled harmonic vibrations, each in one conformer. The entropy of modes under about 100 cm⁻¹ is damped by Grimme's formula. All the methods share these terms.", "rates": "Transition-state theory from the free reactants over each saddle, with Eckart's tunnelling. That is in series with their meeting, as hard spheres 5 Å across, and with the products' parting, by detailed balance with such a meeting (or for a single product, with its falling apart at kT/h). They're forward rates, in the limit of high pressure, with any complex in a steady state. An error of 10 kJ/mol changes one eightfold at 300 °C. The shared entropies' error can be tenfold too, and isn't in the spread."}, "known_errors": ["Against measurements on small molecules, ωB97M-V missed three of our five marks. Its reaction enthalpies are off by 7 kJ/mol on average (8%) in 27 cases with no transition metal, which passed, and by 20 (24%) in 14 with one, which missed. Its 16 rates of abstraction are off threefold on average, which passed. Its 12 other rates are off twentyfold, and their changes between like cases by 106%, which missed. The worst are its only two of transition metals: Ti(NMe2)4 with NH3 is ten million times too slow, for no known reason, and Fe(CO)4 with H2, which changes spin, 20,000 times too fast. Its 20 activation energies are off by 7 kJ/mol (42%), which missed. In that order CCSD(T), which lacks that Ti case, is off by 6%, 16%, elevenfold, eightfold and 21%. Four more cases have no calculated rate. Nearly all the rates are of silanes and germanes, and none is of Mo, W, Ru, Rh or Ir, nor of an exchange between centres, a silylation, an addition to an oxo or a transfer of O.", "In 47 random cases with a rate, most of them small, a separate search from other random starts gave one over ten times higher in 1 (2%), by 300,000 times, and over ten times lower in 2.", "DFT refines only the potential's lowest saddle for a stage, unless that fails. "], "molecules": {"MoO2(acac)2": {"spin": "singlet", "charges_e": ["Mo +0.93"], "dipole_D": 7.13, "symmetry_number": 2}, "BCl3": {"spin": "singlet", "reacting_bonds": ["B–Cl 1.74 Å, order 1.33"], "charges_e": ["B +0.16"], "dipole_D": 0.0, "symmetry_number": 6}, "MoO(BCl2O)(acac)2Cl": {"spin": "singlet", "reacting_bonds": ["Mo–Cl 2.37 Å, order 1.10", "B–O 1.32 Å, order 1.43"], "charges_e": ["Mo +0.95", "B +0.19"], "dipole_D": 9.89, "symmetry_number": 1}}, "the_parted_bond_in_the_product": "B–Cl 3.32 Å, order 0.00", "of_which_zero_point_kJ_mol": 7.3, "reaction_entropy_at_298_K_J_mol_K": -185.7, "paths": [{"whole_spin": "singlet", "tries": 272, "path": "The lowest found. A lower one may exist.", "stages": [{"saddle_between": "the reactants' complex and an intermediate with both the old and the new bonds, by descents on the potential, whose saddle is like this one", "imaginary_mode_cm-1": "88i", "enthalpy_over_the_free_reactants_at_298_K_kJ_mol": {"ωB97M-V": -8.6, "PW6B95-D3(BJ)": -10.1, "PBE0-D3(BJ)": -11.8, "r²SCAN-D4": -21.6, "range": "13.0 kJ/mol, 100% of their mean size", "signs": "agree"}, "of_which_zero_point_kJ_mol": 3.8, "entropy_at_298_K_J_mol_K": -192.8, "parting": ["B–Cl 1.94 Å, order 0.76"], "forming": ["Mo–Cl 2.77 Å, order 0.57", "B–O 1.45 Å, order 0.95"], "charge_on_the_first_reactants_atoms_e": 0.36, "structure_Å": "Mo 0.00 0.00 0.00; C 1.98 1.94 3.37; H 2.25 2.79 2.72; H 2.87 1.32 3.49; H 1.66 2.32 4.35; C 0.90 1.14 2.70; O 1.22 0.66 1.56; C -0.33 0.90 3.32; H -0.53 1.34 4.29; C -1.19 -0.07 2.80; C -2.37 -0.58 3.58; H -2.27 -1.67 3.72; H -3.28 -0.41 2.99; H -2.46 -0.09 4.56; O -1.02 -0.64 1.67; C 2.59 -3.68 0.13; H 2.33 -3.95 1.16; H 1.98 -4.32 -0.54; H 3.65 -3.88 -0.08; C 2.20 -2.26 -0.16; O 1.22 -1.79 0.46; C 2.94 -1.51 -1.13; H 3.78 -1.99 -1.63; C 2.64 -0.21 -1.43; C 3.42 0.59 -2.44; H 3.75 1.53 -1.98; H 4.28 0.03 -2.82; H 2.74 0.84 -3.27; O 1.66 0.47 -0.90; O -1.12 -1.28 -0.65; O -0.77 1.46 0.05; Cl -0.21 -2.81 -2.69; B -1.27 -1.44 -2.08; Cl -0.52 0.23 -2.71; Cl -3.00 -1.59 -2.59"}, {"saddle_between": "an intermediate with both the old and the new bonds and the product, by descents on the potential, whose saddle is like this one", "imaginary_mode_cm-1": "212i", "enthalpy_over_the_free_reactants_at_298_K_kJ_mol": {"ωB97M-V": -17.7, "PW6B95-D3(BJ)": -21.5, "PBE0-D3(BJ)": -19.6, "r²SCAN-D4": -33.4, "range": "15.7 kJ/mol, 68% of their mean size", "signs": "agree"}, "of_which_zero_point_kJ_mol": 4.5, "entropy_at_298_K_J_mol_K": -194.8, "parting": ["B–Cl 2.29 Å, order 0.36"], "forming": ["Mo–Cl 2.48 Å, order 0.85", "B–O 1.38 Å, order 1.13"], "charge_on_the_first_reactants_atoms_e": 0.26, "structure_Å": "Mo 0.00 0.00 0.00; C 4.05 0.67 -1.54; H 4.89 0.06 -1.89; H 3.74 1.36 -2.34; H 4.37 1.29 -0.69; C 2.86 -0.15 -1.13; O 1.92 0.53 -0.60; C 2.85 -1.53 -1.36; H 3.71 -1.98 -1.86; C 1.79 -2.36 -0.95; C 1.82 -3.84 -1.20; H 2.77 -4.18 -1.63; H 1.60 -4.37 -0.26; H 1.00 -4.07 -1.90; O 0.76 -1.91 -0.35; C 2.49 0.54 3.51; H 3.08 1.28 2.94; H 3.06 -0.40 3.52; H 2.33 0.90 4.53; C 1.19 0.31 2.78; O 1.31 -0.19 1.61; C -0.05 0.54 3.38; H -0.09 0.95 4.39; C -1.18 -0.05 2.81; C -2.45 -0.23 3.59; H -2.69 -1.30 3.64; H -3.27 0.26 3.04; H -2.38 0.18 4.60; O -1.19 -0.54 1.63; O -1.65 -0.65 -0.64; O -0.24 1.61 0.29; Cl 0.00 0.30 -2.46; B -1.93 -0.83 -1.97; Cl -1.67 -2.45 -2.70; Cl -3.23 0.15 -2.69"}], "lowest_complexes_found": [{"what": "an intermediate with both the old and the new bonds", "enthalpy_over_the_free_reactants_at_298_K_kJ_mol": {"ωB97M-V": -15.8, "PW6B95-D3(BJ)": -20.1, "PBE0-D3(BJ)": -20.3, "r²SCAN-D4": -32.2, "range": "16.4 kJ/mol, 74% of their mean size", "signs": "agree"}, "entropy_at_298_K_J_mol_K": -188.1, "parting": ["B–Cl 2.03 Å, order 0.61"], "forming": ["Mo–Cl 2.53 Å, order 0.73", "B–O 1.42 Å, order 1.04"], "charge_on_the_first_reactants_atoms_e": 0.28}]}], "rates": {"°C": [100, 200, 300, 400], "log10_rate_constant_cm3_per_molecule_and_s": {"ωB97M-V": [-15.4, -15.6, -15.7, -15.7], "PW6B95-D3(BJ)": [-15.2, -15.4, -15.5, -15.6], "PBE0-D3(BJ)": [-15.0, -15.2, -15.4, -15.5], "r²SCAN-D4": [-13.6, -14.1, -14.4, -14.7], "range": [1.8, 1.5, 1.3, 1.0]}, "ωB97M-V_log10_chance_per_collision": [-5.8, -6.0, -6.1, -6.2], "ωB97M-V_limited_at_300_°C_by": "a saddle", "ωB97M-V_tunnelling_factor_at_the_highest_saddle": [1.0, 1.0, 1.0, 1.0]}, "doubts": ["A single product has to lose its energy in collisions, so at a reactor's low pressure the rate can be far lower, or the product may fall apart in another way.", "Some of these results are doubtful; see the notes after them."], "notes_on_the_results": {"doubts": ["Its highest saddle lies below the free reactants in electronic energy, where transition-state theory overstates the rate. No barrier was sought on the way into the complex before it."]}, "run_times": ["search over shapes, conformers and spins, with the learned potential OrbMol-v2, 2 runs (31 to 35 atoms): 189 to 305 s each on 16 vCPUs (AMD EPYC).", "ωB97X-D3(BJ) relaxations and vibrations, and single points in four functionals, in PySCF, 3 runs (31 to 35 atoms): 3,719 to 14,122 s each on 32 vCPUs (AMD EPYC, Intel Xeon).", "search over shapes, conformers and spins, with the learned potential OrbMol-v2 (4 atoms): 11 s on 4 vCPUs (AMD EPYC).", "ωB97X-D3(BJ) relaxations and vibrations, and single points in four functionals, in PySCF (4 atoms): 66 s on 4 vCPUs (AMD EPYC).", "search for a reaction's path, with the learned potential OrbMol-v2, 2 runs (35 atoms): 2,399 to 2,521 s each on 16 vCPUs (Intel Xeon).", "ωB97X-D3(BJ) saddle search and vibrations, and single points in four functionals, in PySCF, 2 runs (35 atoms): 11,934 to 13,409 s each on 32 vCPUs (AMD EPYC).", "ωB97X-D3(BJ) relaxation of a complex, its vibrations, and single points in four functionals, in PySCF, 2 runs (35 atoms): 17,863 to 19,576 s each on 32 vCPUs (AMD EPYC).", "ωB97X-V relaxation of a complex, its vibrations, and single points in four functionals, in PySCF (35 atoms): 33,281 s on 32 vCPUs (Intel Xeon)."]}